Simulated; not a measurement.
{"material": "amorphous Al₅₉Si₃₄La₇ oxide", "family": "silicate, aluminate and oxynitride glasses", "design": {"Al": 59, "Mg": 0, "Sr": 0, "La": 7, "Y": 0, "Sc": 0, "Ta": 0, "Ti": 0, "nitrogen": 0}, "nominal_atomic_percent": {"Al": 22.1, "Si": 12.73, "La": 2.62, "O": 62.55}, "method": "One small cell of this glass, which a learned potential quenched from the melt. r²SCAN in the DFT code relaxed the atoms without spin, in a cell whose volume the potential had set, and HSE06 was run on the result. A gap lies between a cell's highest filled and lowest empty levels at Γ, so tail and defect states count. The formation energy is from the elements' crystals and O₂ and N₂ molecules, with no correction. The quench is many orders of magnitude faster than any real melt's, and the glass has no hydrogen or pores, so a deposited film may be denser or lighter. This composition may crystallise or unmix when it is really melted.", "check_against_measurements": "None of these values has been checked against measurements.", "atoms_in_the_cell": {"Al": 18, "La": 2, "O": 50, "Si": 10}, "shows_crystalline_order": false, "formation_energy_ev_per_atom": -3.087, "r2scan_gap_ev": 4.055, "hse06_gap_ev": 5.302, "relaxation": {"converged": true, "steps": 6, "energy_change_ev": -0.077, "largest_force_left_ev_per_angstrom": 0.06}, "structure_from_the_learned_potential": {"cubic_cell_side_angstrom": 10.139, "positions_angstrom": {"Al": [[3.612, 0.433, 7.127], [6.379, 1.726, 1.573], [5.662, 9.235, 0.011], [0.532, 9.794, 5.986], [6.351, 7.659, 3.244], [8.179, 9.386, 1.594], [2.855, 7.196, 5.634], [0.808, 5.049, 6.729], [9.006, 6.509, 1.934], [3.516, 5.434, 8.14], [0.785, 5.1, 9.953], [3.381, 4.605, 0.947], [5.098, 1.856, 4.673], [8.316, 5.668, 8.167], [0.019, 7.331, 4.871], [9.861, 7.891, 9.462], [8.368, 8.75, 6.952], [1.774, 2.098, 5.464]], "La": [[9.9, 1.212, 9.347], [7.707, 4.416, 4.494]], "O": [[4.561, 6.613, 8.824], [0.089, 3.603, 0.537], [0.352, 1.092, 4.794], [3.238, 3.123, 1.834], [2.006, 0.692, 6.469], [8.818, 7.417, 8.069], [9.188, 8.678, 5.384], [8.459, 4.871, 2.121], [7.979, 2.366, 1.001], [5.25, 2.169, 0.33], [9.148, 0.212, 2.628], [6.593, 10.097, 1.316], [2.496, 4.723, 9.461], [3.382, 9.102, 7.976], [6.559, 2.658, 8.2], [0.206, 6.895, 3.106], [5.938, 0.198, 8.869], [9.803, 5.808, 5.615], [3.809, 9.064, 0.356], [7.911, 7.799, 2.293], [1.209, 3.481, 6.203], [4.952, 5.335, 0.871], [7.423, 4.754, 6.898], [4.053, 1.805, 8.067], [1.462, 7.922, 9.341], [2.215, 8.28, 2.308], [2.352, 6.008, 6.901], [4.824, 8.02, 2.471], [2.012, 5.64, 1.578], [1.377, 1.386, 2.453], [9.472, 2.819, 3.087], [4.835, 0.395, 5.751], [6.654, 6.135, 3.993], [5.98, 2.125, 3.212], [2.544, 6.329, 4.127], [9.587, 10.016, 7.441], [4.384, 7.962, 5.678], [9.131, 9.281, 0.111], [4.68, 4.438, 7.359], [3.218, 2.129, 4.311], [1.73, 0.348, 9.651], [1.438, 8.281, 5.508], [3.742, 0.398, 2.488], [10.047, 5.045, 8.311], [5.976, 3.037, 5.645], [6.328, 7.686, 0.161], [9.814, 6.459, 0.384], [6.397, 9.062, 4.267], [6.673, 8.823, 6.832], [7.097, 5.468, 9.385]], "Si": [[6.092, 3.774, 7.117], [1.854, 6.739, 2.754], [3.652, 8.971, 2.032], [5.611, 8.998, 5.651], [9.016, 3.442, 1.602], [5.408, 1.729, 8.939], [2.93, 1.816, 2.658], [2.534, 9.122, 9.326], [5.74, 6.233, 9.884], [10.1, 1.296, 3.225]]}}, "structure_relaxed_by_dft": {"cubic_cell_side_angstrom": 10.139, "positions_angstrom": {"Al": [[3.63, 0.435, 7.147], [6.374, 1.745, 1.565], [5.654, 9.222, 10.132], [0.552, 9.772, 5.985], [6.357, 7.685, 3.237], [8.176, 9.415, 1.576], [2.882, 7.182, 5.62], [0.818, 5.037, 6.738], [8.992, 6.512, 1.942], [3.534, 5.436, 8.134], [0.808, 5.124, 9.979], [3.398, 4.592, 0.941], [5.11, 1.864, 4.672], [8.313, 5.663, 8.174], [0.019, 7.318, 4.894], [9.848, 7.916, 9.461], [8.373, 8.76, 6.95], [1.776, 2.088, 5.476]], "La": [[9.937, 1.278, 9.313], [7.699, 4.409, 4.505]], "O": [[4.573, 6.619, 8.81], [0.081, 3.622, 0.552], [0.355, 1.093, 4.797], [3.231, 3.107, 1.835], [2.026, 0.674, 6.463], [8.816, 7.42, 8.067], [9.2, 8.68, 5.385], [8.433, 4.876, 2.13], [7.989, 2.373, 1.006], [5.258, 2.196, 0.322], [9.126, 0.217, 2.658], [6.584, 10.114, 1.291], [2.511, 4.721, 9.458], [3.368, 9.103, 7.978], [6.56, 2.621, 8.193], [0.199, 6.862, 3.124], [5.859, 0.187, 8.849], [9.816, 5.793, 5.628], [3.791, 9.06, 0.36], [7.914, 7.824, 2.274], [1.171, 3.438, 6.253], [4.959, 5.329, 0.864], [7.44, 4.729, 6.902], [4.025, 1.828, 8.074], [1.45, 7.929, 9.334], [2.199, 8.248, 2.297], [2.369, 5.986, 6.888], [4.802, 8.002, 2.486], [1.992, 5.62, 1.565], [1.355, 1.399, 2.453], [9.457, 2.825, 3.099], [4.853, 0.408, 5.77], [6.721, 6.182, 4.011], [5.993, 2.13, 3.212], [2.563, 6.304, 4.115], [9.608, 10.01, 7.443], [4.409, 7.957, 5.641], [9.135, 9.327, 0.094], [4.704, 4.415, 7.401], [3.213, 2.127, 4.31], [1.731, 0.37, 9.629], [1.45, 8.254, 5.511], [3.704, 0.377, 2.49], [10.061, 5.047, 8.326], [5.975, 3.052, 5.643], [6.329, 7.677, 0.168], [9.797, 6.478, 0.388], [6.405, 9.101, 4.245], [6.679, 8.814, 6.817], [7.082, 5.45, 9.374]], "Si": [[6.108, 3.759, 7.128], [1.847, 6.71, 2.755], [3.635, 8.948, 2.031], [5.623, 9.014, 5.63], [9.009, 3.457, 1.614], [5.388, 1.73, 8.934], [2.914, 1.805, 2.657], [2.524, 9.13, 9.324], [5.736, 6.23, 9.872], [10.085, 1.306, 3.235]]}}, "run_times": ["a learned potential's quench at 7 K/ps in LAMMPS, 4 melts to a run, 4 runs (398 to 403 atoms): 3,246 to 4,123 s each on 4 vCPUs (AMD EPYC).", "a learned potential's quench of 6 small cells in LAMMPS (80 atoms): 194 s on 4 vCPUs (AMD EPYC).", "r²SCAN relaxation, 6 runs (80 to 83 atoms): 24 to 47 s each on 16 vCPUs (Intel Xeon).", "r²SCAN single point, 6 runs (80 to 83 atoms): 7 to 12 s each on 16 vCPUs (Intel Xeon).", "HSE06 single point, 6 runs (80 to 83 atoms): 16 to 21 s each on 16 vCPUs (Intel Xeon)."]}